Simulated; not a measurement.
{"material": "amorphous Si₈₁La₁₉ oxynitride with 16% N", "family": "silicate, aluminate and oxynitride glasses", "design": {"Al": 0, "Mg": 0, "Sr": 0, "La": 19, "Y": 0, "Sc": 0, "Ta": 0, "Ti": 0, "nitrogen": 16}, "nominal_atomic_percent": {"Si": 29.31, "La": 6.87, "O": 53.61, "N": 10.21}, "method": "One small cell of this glass, which a learned potential quenched from the melt. r²SCAN in the DFT code relaxed the atoms without spin, in a cell whose volume the potential had set, and HSE06 was run on the result. A gap lies between a cell's highest filled and lowest empty levels at Γ, so tail and defect states count. The formation energy is from the elements' crystals and O₂ and N₂ molecules, with no correction. The quench is many orders of magnitude faster than any real melt's, and the glass has no hydrogen or pores, so a deposited film may be denser or lighter. This composition may crystallise, unmix or lose nitrogen when it is really melted.", "check_against_measurements": "None of these values has been checked against measurements.", "atoms_in_the_cell": {"La": 6, "N": 8, "O": 43, "Si": 23}, "shows_crystalline_order": false, "formation_energy_ev_per_atom": -2.752, "r2scan_gap_ev": 3.472, "hse06_gap_ev": 4.664, "relaxation": {"converged": true, "steps": 11, "energy_change_ev": -0.119, "largest_force_left_ev_per_angstrom": 0.032}, "structure_from_the_learned_potential": {"cubic_cell_side_angstrom": 10.455, "positions_angstrom": {"La": [[4.806, 5.407, 1.231], [1.089, 6.502, 2.287], [3.661, 3.036, 4.684], [6.545, 3.699, 7.075], [2.767, 3.211, 8.378], [7.641, 0.611, 4.606]], "N": [[1.73, 2.305, 0.126], [1.028, 6.037, 6.718], [0.956, 8.11, 4.622], [6.822, 5.508, 5.534], [3.372, 7.426, 6.033], [5.675, 6.969, 7.569], [0.66, 10.334, 9.529], [1.833, 3.279, 6.218]], "O": [[3.246, 5.992, 8.375], [7.341, 8.048, 9.385], [2.752, 4.405, 1.661], [6.399, 6.794, 3.136], [4.659, 9.859, 1.731], [2.732, 10.019, 5.08], [0.41, 0.541, 1.772], [7.085, 8.196, 5.385], [7.948, 4.592, 3.257], [7.938, 2.934, 5.325], [2.848, 9.323, 0.008], [7.268, 9.378, 3.126], [0.662, 10.103, 6.713], [6.198, 5.65, 9.878], [9.247, 3.947, 9.076], [9.256, 9.108, 8.157], [5.257, 0.675, 8.921], [8.344, 6.866, 7.245], [4.811, 3.185, 9.641], [9.495, 1.393, 8.002], [4.377, 4.732, 6.512], [4.976, 7.895, 10.265], [5.296, 4.483, 3.424], [0.669, 8.09, 0.813], [4.646, 9.74, 6.768], [1.108, 5.135, 9.257], [9.496, 6.601, 9.459], [10.095, 4.456, 4.825], [6.721, 0.959, 6.688], [7.258, 2.35, 9.209], [0.272, 0.382, 4.339], [4.426, 2.038, 6.822], [3.449, 7.35, 1.747], [9.466, 1.767, 0.117], [4.892, 8.754, 4.243], [1.523, 2.526, 3.012], [1.421, 7.851, 8.747], [1.956, 5.524, 4.521], [9.377, 2.301, 3.315], [10.177, 5.086, 1.049], [6.031, 1.469, 0.929], [5.588, 1.23, 3.606], [3.728, 1.975, 2.053]], "Si": [[5.022, 0.95, 2.121], [6.405, 8.275, 3.869], [0.531, 1.132, 0.241], [5.784, 1.916, 9.853], [6.976, 6.912, 6.396], [5.257, 0.689, 7.272], [3.988, 8.632, 0.897], [6.021, 7.127, 9.271], [0.309, 1.431, 3.107], [6.612, 5.315, 3.907], [1.805, 6.955, 5.455], [1.631, 6.337, 8.268], [3.925, 8.985, 5.525], [8.691, 7.68, 8.596], [1.027, 4.609, 5.696], [8.894, 2.353, 9.207], [1.354, 8.857, 10.053], [2.39, 2.827, 1.567], [10.258, 10.361, 8.057], [10.033, 5.142, 9.927], [8.863, 3.624, 4.195], [4.207, 6.266, 7.036], [1.114, 9.688, 5.186]]}}, "structure_relaxed_by_dft": {"cubic_cell_side_angstrom": 10.455, "positions_angstrom": {"La": [[4.846, 5.407, 1.195], [1.123, 6.435, 2.236], [3.65, 3.007, 4.671], [6.523, 3.734, 7.106], [2.766, 3.208, 8.345], [7.641, 0.606, 4.605]], "N": [[1.725, 2.278, 0.113], [1.032, 6.039, 6.728], [0.923, 8.179, 4.684], [6.764, 5.518, 5.525], [3.352, 7.432, 6.041], [5.669, 6.978, 7.574], [0.624, 10.314, 9.573], [1.842, 3.275, 6.157]], "O": [[3.239, 6.028, 8.398], [7.368, 8.056, 9.366], [2.77, 4.402, 1.595], [6.394, 6.792, 3.123], [4.62, 9.842, 1.739], [2.765, 10.06, 5.123], [0.399, 0.558, 1.813], [7.084, 8.203, 5.369], [7.946, 4.607, 3.264], [7.894, 2.958, 5.33], [2.891, 9.29, 10.4], [7.229, 9.391, 3.113], [0.706, 10.19, 6.754], [6.244, 5.627, 9.827], [9.278, 3.912, 9.048], [9.29, 9.064, 8.078], [5.278, 0.678, 8.908], [8.323, 6.823, 7.227], [4.816, 3.173, 9.652], [9.466, 1.361, 8.049], [4.357, 4.727, 6.567], [5.033, 7.829, 10.334], [5.292, 4.465, 3.407], [0.714, 8.071, 0.817], [4.714, 9.728, 6.744], [1.124, 5.13, 9.264], [9.514, 6.574, 9.422], [10.069, 4.458, 4.859], [6.734, 1.006, 6.682], [7.257, 2.365, 9.224], [0.336, 0.457, 4.375], [4.412, 2.022, 6.819], [3.437, 7.333, 1.746], [9.456, 1.776, 0.155], [4.876, 8.722, 4.239], [1.519, 2.579, 2.986], [1.406, 7.871, 8.726], [1.898, 5.579, 4.511], [9.371, 2.313, 3.358], [10.163, 5.028, 1.024], [6.009, 1.451, 0.933], [5.559, 1.209, 3.612], [3.72, 1.959, 2.056]], "Si": [[5.006, 0.927, 2.123], [6.398, 8.274, 3.853], [0.514, 1.13, 0.275], [5.787, 1.906, 9.859], [6.956, 6.922, 6.379], [5.278, 0.691, 7.265], [3.993, 8.604, 0.892], [6.056, 7.122, 9.272], [0.317, 1.48, 3.129], [6.589, 5.314, 3.895], [1.769, 6.995, 5.467], [1.616, 6.345, 8.28], [3.939, 8.985, 5.529], [8.7, 7.654, 8.558], [1.028, 4.624, 5.68], [8.883, 2.335, 9.24], [1.375, 8.845, 10.054], [2.404, 2.824, 1.534], [10.258, 10.354, 8.084], [10.039, 5.117, 9.911], [8.838, 3.643, 4.22], [4.193, 6.283, 7.051], [1.143, 9.747, 5.224]]}}, "run_times": ["a learned potential's quench at 7 K/ps in LAMMPS, 4 melts to a run, 4 runs (398 to 401 atoms): 2,347 to 4,456 s each on 4 vCPUs (AMD EPYC).", "a learned potential's quench of 6 small cells in LAMMPS (80 atoms): 271 s on 4 vCPUs (AMD EPYC).", "r²SCAN relaxation, 6 runs (80 to 83 atoms): 36 to 140 s each on 16 vCPUs (Intel Xeon).", "r²SCAN single point, 6 runs (80 to 83 atoms): 7 to 24 s each on 16 vCPUs (Intel Xeon).", "HSE06 single point, 6 runs (80 to 83 atoms): 11 to 31 s each on 16 vCPUs (AMD EPYC, Intel Xeon)."]}